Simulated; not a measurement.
{"material": "Fd-3m ZnRh₂O₄(110) on P4₂/nmc HfO₂(100)", "family": "junctions of semiconductors and insulators", "design": {"substrate": "HfO2 P4_2/nmc", "film": "ZnRh2O4", "fit": 1}, "method": "One abrupt interface between two stoichiometric slabs in vacuum, at 0 K, with the film strained to the substrate. Indices are on the axes of each space group's standard setting. Each crystal was relaxed beforehand in r²SCAN+rVV10 in VASP. The learned potential PET-MAD ranked its faces and endings, and with D3 chose the arrangement, and but for magnetic metals and some other magnets set the film's thinning and inner displacements and each slab's far face, which DFT holds as they are. r²SCAN+rVV10 in our DFT code (PAW, 480 eV, dipole correction) relaxed up to 6 Å on each side of the interface, and the same atoms of each slab alone, for up to three pairs of endings. The values are those of the pair with the highest work of separation less the cost of its two cuts, which is the potential's less what the bare slabs gain in DFT. Band edges are those of the unstrained bulk crystals in HSE06, plus any spin–orbit shift from r²SCAN in VASP, lined up by the atoms' potentials in each slab's middle, and followed to the interface along any field there.", "check_against_measurements": {"summary": "The valence offsets were compared with published measurements on 103 pairs, whatever face was measured, and the conduction offsets on 40, many of them derived from measured gaps. They were 0.91 and 0.93 eV off (root mean square). Half of the valence offsets were within 0.38 eV, but 19 missed by over 1 eV, and the worst by 3.9 eV. Sorted afterwards, those with a face that is said to be made neutral by a partly filled plane, or with a warning of a field, did no better than predicting no change, and those with a gap of over 6 eV were about 1.2 eV off. The work and the dipole are unchecked. About a fifth of the library was added after this comparison: most of its magnets, ordered alloys and semimetals, every crystal of over 24 atoms, and those with Pr, Nd or a noble gas.", "properties": {"valence offset": {"bar": "missed, with a mean error in a change of 0.92 eV, against a bar of 0.35 and 1.76 for predicting no change", "least_change_taken_as_resolved": "0.95 eV"}, "conduction offset": {"bar": "missed, with a mean error in a change of 0.70 eV, against a bar of 0.35 and 1.42 for predicting no change", "least_change_taken_as_resolved": "0.95 eV"}}}, "known_limit": "Our DFT code often warns that a k-mesh, which is shifted off Γ, lacks the crystal's symmetry. For 107 bulk crystals with that warning, the HSE06 gaps were within 0.1 eV of VASP's. Its effect on the slabs is untested.", "warnings": ["Nothing tests how far the two crystals would react in time, or whether this interface could be grown. Other faces, endings or oxygen contents can give very different values."], "caution": "Some of these results are doubtful; see the notes after them.", "substrate": {"formula": "HfO2", "space_group": "P4_2/nmc", "lattice_lengths_A": [3.564, 3.564, 5.152], "face": "(100)", "cells_in_the_ending": 1, "outer_planes_before_relaxing": "HfO₂, HfO₂ at 1.8 Å", "on_the_relaxed_bare_face": "each element's outermost atom lies at a depth of 0.0 Å for O and 0.3 Å for Hf", "hse06_gap_eV": 6.3, "r2scan_rvv10_gap_without_spin_orbit_coupling_eV": 5.16, "spin_orbit_coupling_included": true, "bare_ionisation_energy_eV": 7.18, "bare_electron_affinity_eV": 0.88}, "film": {"formula": "ZnRh2O4", "space_group": "Fd-3m", "lattice_lengths_A": [8.506, 8.506, 8.506], "face": "(110)", "cells_in_the_ending": 1, "outer_planes_before_relaxing": "ZnRhO₂, Rh₂O₄ at 1.5 Å (the cut goes through a plane of Zn₂Rh₂O₄, and leaves it partly filled, with ZnRhO₂)", "on_the_relaxed_bare_face": "each element's outermost atom lies at a depth of 0.0 Å for O, 0.1 Å for Rh and 0.5 Å for Zn", "note": "The lattice lengths are the unstrained crystal's, and the bare levels the strained film's.", "hse06_gap_eV": 2.93, "r2scan_rvv10_gap_without_spin_orbit_coupling_eV": 1.38, "spin_orbit_coupling_included": true, "bare_ionisation_energy_eV": 6.12, "bare_electron_affinity_eV": 3.19}, "fit": "1 cell of ZnRh₂O₄(110) on 3 of HfO₂(100), with [1-10] along [011], in 55.1 Å² and 211 atoms; the film is strained by +4.9% and +2.6% in the plane and −3.3% along its normal", "values": {"valence_offset_eV": 2.04, "conduction_offset_eV": -1.33, "work_of_separation_J_per_m2": 2.66, "shortest_distance_across_A": 1.94, "interface_dipole_eV": 0.98, "alignment": "straddling (type I), with the lower conduction edge in ZnRh₂O₄ and the higher valence edge in ZnRh₂O₄"}, "standard_errors": {}, "definitions": {"valence_offset_eV": "The film's valence edge less the substrate's.", "conduction_offset_eV": "The film's conduction edge less the substrate's.", "work_of_separation_J_per_m2": "The energy to part the interface into two relaxed slabs, with the film still strained.", "shortest_distance_across_A": "The shortest distance between an atom of the substrate and one of the film.", "interface_dipole_eV": "How far joining raises the film's levels against the substrate's, from where a common vacuum level puts them."}, "search": ["the learned potential PET-MAD, with D3's dispersion, relaxed 48 placings of 3 pairs of endings, and has a work of separation of 2.65 J/m² for this one", "HfO₂ ends, before relaxing and in one cell of its face, in HfO₂, HfO₂ at 1.8 Å", "ZnRh₂O₄ ends, before relaxing and in one cell of its face, in ZnRhO₂, Rh₂O₄ at 1.5 Å (the cut goes through a plane of Zn₂Rh₂O₄, and leaves it partly filled, with ZnRhO₂)"], "other_endings": ["in the same DFT with ZnRh₂O₄ ending in RhO₂, Zn₂Rh₂O₄ at 1.6 Å (the cut goes through a plane of Rh₂O₄, and leaves it partly filled, with RhO₂), which ranks 0.64 J/m² behind: valence offset +1.07 eV, conduction offset −2.30 eV, dipole +0.80 eV and work of separation 2.02 J/m², with a bare ionisation energy of 6.91 eV for ZnRh₂O₄ and Rh–O nearest across (its joined cell's furthest atom, of O, moved 1.07 Å; less sure, for next to no gap in the joined cell and states deep in a bare slab's gap)", "in the same DFT with ZnRh₂O₄ ending in RhO₂, Zn₂Rh₂O₄ at 1.5 Å, Rh₂O₄ at 3.0 Å (the cut goes through a plane of Rh₂O₄, and leaves it partly filled, with RhO₂), which ranks 0.76 J/m² behind: valence offset +1.64 eV, conduction offset −1.73 eV, dipole +0.77 eV and work of separation 1.82 J/m², with a bare ionisation energy of 6.31 eV for ZnRh₂O₄ and O–Hf nearest across (its joined cell's furthest atom, of O, moved 1.37 Å; less sure, for next to no gap in the joined cell, states deep in a bare slab's gap and a rearranged joined cell)"], "bonding": "shortest distance across 1.94 Å (Zn–O, the film's atom first); contacts within 1.17 times their covalent radii and 0.7 Å of both atoms' shortest: Zn–O 3.6 per nm² at 1.94–1.99 Å, Rh–O 7.3 per nm² at 1.98–2.15 Å, O–Hf 9.1 per nm² at 2.00–2.67 Å, Rh–Hf 1.8 per nm² at 2.81 Å", "structure": {"cell_A": [[3.564, 5.152, 0.0], [-7.128, 5.152, 0.0], [0.0, 0.0, 56.0]], "symbols": "Hf O O Hf O O Hf O O Hf O O Hf O O Hf O O Hf O O Hf O O Hf O O Hf O O Hf O O Hf O O Hf O O Hf O O Hf O O Hf O O Hf O O Hf O O Hf O O Hf O O Hf O O Hf O O Hf O O Hf O O Hf O O Hf O O Hf O O Hf O O Hf O O Hf O O Hf O O Hf O O Hf O O Zn Rh O O O O Rh Rh O O Zn Zn Rh Rh O O O O O O Rh Rh O O Zn Zn Rh Rh O O O O O O Rh Rh O O Zn Zn Rh Rh O O O O O O Rh Rh O O Zn Zn Rh Rh O O O O O O Rh Rh O O Zn Zn Rh Rh O O O O O O Rh Rh O O Zn Zn Rh Rh O O O O O O Rh Rh O O Zn Zn Rh Rh O O O O O O Rh Rh O O Zn Rh O O", "substrate_atoms": 99, "positions_from_the_learned_potential_A": [[-3.56, 7.2, 7.14], [-1.78, 6.06, 6.8], [-1.78, 8.49, 6.87], [-1.78, 4.68, 8.41], [-3.56, 5.85, 8.66], [-3.57, 8.47, 8.7], [-3.56, 7.67, 10.64], [-1.78, 6.72, 10.63], [-5.35, 4.14, 10.47], [-1.78, 5.15, 12.31], [-3.56, 6.19, 12.31], [-3.56, 8.77, 12.31], [-3.56, 7.73, 14.09], [-1.78, 6.69, 14.09], [-5.35, 4.11, 14.09], [-1.78, 5.15, 15.87], [-3.56, 6.19, 15.87], [-3.56, 8.77, 15.87], [-3.56, 7.73, 17.65], [-1.78, 6.69, 17.65], [-5.35, 4.11, 17.65], [-1.78, 5.15, 19.44], [-3.56, 6.19, 19.44], [-3.56, 8.77, 19.44], [-3.52, 7.72, 21.18], [-1.75, 6.68, 21.23], [-5.31, 4.12, 21.15], [-1.58, 5.3, 23.0], [-3.47, 6.25, 22.99], [-3.41, 8.89, 22.91], [-3.54, 7.63, 24.61], [-1.45, 6.76, 24.61], [-2.09, 9.05, 25.54], [-0.0, 2.05, 7.14], [-5.35, 6.06, 6.8], [1.78, 3.34, 6.87], [-5.35, 4.68, 8.41], [0.0, 0.69, 8.66], [-0.0, 3.31, 8.7], [0.0, 2.52, 10.64], [-5.35, 6.72, 10.63], [1.78, 4.14, 10.47], [-5.35, 5.15, 12.31], [0.0, 1.04, 12.31], [0.0, 3.61, 12.31], [0.0, 2.58, 14.09], [-5.35, 6.69, 14.09], [1.78, 4.11, 14.09], [-5.35, 5.15, 15.87], [0.0, 1.04, 15.87], [0.0, 3.61, 15.87], [0.0, 2.58, 17.65], [-5.35, 6.69, 17.65], [1.78, 4.11, 17.65], [-5.35, 5.15, 19.44], [0.0, 1.04, 19.44], [0.0, 3.61, 19.44], [-0.06, 2.58, 21.21], [-5.41, 6.66, 21.4], [1.78, 4.03, 21.21], [-5.37, 5.19, 22.99], [-0.25, 1.14, 23.26], [-0.04, 3.66, 23.11], [0.16, 2.55, 24.84], [-5.34, 6.57, 24.59], [1.99, 3.94, 24.73], [-0.0, 7.2, 7.14], [1.78, 6.06, 6.8], [-1.78, 3.34, 6.87], [1.78, 4.68, 8.41], [0.0, 5.85, 8.66], [-3.57, 3.31, 8.7], [0.0, 7.67, 10.64], [-1.78, 1.57, 10.63], [-1.78, 4.14, 10.47], [1.78, 5.15, 12.31], [-0.0, 6.19, 12.31], [-3.56, 3.61, 12.31], [-3.56, 2.58, 14.09], [-1.78, 1.54, 14.09], [-1.78, 4.11, 14.09], [1.78, 5.15, 15.87], [-0.0, 6.19, 15.87], [-3.56, 3.61, 15.87], [-3.56, 2.58, 17.65], [-1.78, 1.54, 17.65], [-1.78, 4.11, 17.65], [1.78, 5.15, 19.44], [-0.0, 6.19, 19.44], [-3.56, 3.61, 19.44], [-3.57, 2.66, 21.35], [-1.75, 1.55, 21.1], [-1.86, 4.11, 21.32], [1.81, 5.01, 22.94], [0.22, 6.21, 22.86], [-4.1, 3.58, 23.21], [-3.79, 3.1, 25.42], [-1.74, 1.86, 25.74], [-2.32, 4.28, 24.65], [-5.97, 5.75, 48.64], [-3.63, 3.15, 49.06], [-1.92, 2.36, 49.15], [-5.45, 4.14, 49.2], [-2.72, 4.35, 47.8], [-1.03, 7.14, 47.84], [-2.72, 8.24, 47.69], [-1.07, 3.19, 47.69], [0.63, 1.99, 47.6], [2.77, 4.31, 47.56], [-0.08, 6.34, 46.31], [-3.64, 5.1, 46.25], [1.71, 3.16, 46.25], [-0.11, 0.55, 46.22], [-5.64, 4.37, 46.28], [-1.66, 1.9, 46.25], [-3.7, 7.13, 46.24], [-0.0, 4.32, 46.23], [2.69, 4.34, 44.91], [0.7, 1.95, 44.89], [-0.96, 3.17, 44.8], [-2.76, 8.28, 44.8], [-1.07, 7.08, 44.69], [-2.66, 4.37, 44.68], [-5.4, 6.34, 43.35], [1.67, 5.11, 43.35], [-3.65, 3.15, 43.35], [-1.86, 5.73, 43.35], [-0.25, 4.42, 43.35], [-3.48, 7.03, 43.35], [-1.91, 2.03, 43.35], [-5.39, 4.26, 43.35], [-2.66, 4.36, 42.0], [-1.07, 7.09, 42.0], [-2.76, 8.3, 41.89], [-0.97, 3.15, 41.89], [0.71, 1.93, 41.79], [2.69, 4.36, 41.78], [-0.06, 6.34, 40.44], [-3.67, 5.11, 40.44], [1.7, 3.15, 40.44], [-0.08, 0.57, 40.44], [-5.59, 4.42, 40.44], [-1.7, 1.88, 40.44], [-3.69, 7.18, 40.44], [-0.05, 4.26, 40.44], [2.69, 4.36, 39.09], [0.71, 1.93, 39.09], [-0.98, 3.15, 38.98], [-2.76, 8.3, 38.98], [-1.07, 7.09, 38.88], [-2.66, 4.36, 38.88], [-5.4, 6.34, 37.53], [1.67, 5.11, 37.53], [-3.65, 3.15, 37.53], [-1.86, 5.73, 37.53], [-0.25, 4.42, 37.53], [-3.48, 7.03, 37.53], [-1.91, 2.03, 37.53], [-5.39, 4.26, 37.53], [-2.66, 4.36, 36.18], [-1.07, 7.09, 36.18], [-2.76, 8.3, 36.07], [-0.97, 3.15, 36.08], [0.71, 1.93, 35.97], [2.69, 4.36, 35.97], [-0.06, 6.34, 34.62], [-3.67, 5.11, 34.62], [1.7, 3.15, 34.62], [-0.08, 0.57, 34.62], [-5.59, 4.42, 34.62], [-1.7, 1.88, 34.62], [-3.69, 7.18, 34.62], [-0.05, 4.26, 34.62], [2.69, 4.36, 33.27], [0.71, 1.93, 33.27], [-0.98, 3.15, 33.17], [-2.76, 8.3, 33.17], [-1.07, 7.09, 33.06], [-2.66, 4.36, 33.06], [-5.4, 6.34, 31.71], [1.67, 5.11, 31.71], [-3.65, 3.15, 31.71], [-1.86, 5.73, 31.71], [-0.25, 4.42, 31.71], [-3.48, 7.03, 31.71], [-1.91, 2.03, 31.71], [-5.39, 4.26, 31.71], [-2.66, 4.37, 30.36], [-1.08, 7.08, 30.38], [-2.74, 8.31, 30.27], [-1.0, 3.13, 30.26], [0.68, 1.91, 30.15], [2.7, 4.35, 30.16], [-0.1, 6.32, 28.83], [-3.7, 5.1, 28.72], [1.68, 3.11, 28.82], [-0.07, 0.55, 28.81], [-5.59, 4.43, 28.79], [-1.74, 1.8, 28.83], [-3.65, 7.2, 28.87], [-0.1, 4.21, 28.78], [2.75, 4.28, 27.53], [0.64, 1.97, 27.44], [-1.04, 3.04, 27.37], [-2.72, 8.2, 27.37], [-1.0, 7.05, 27.23], [-2.84, 4.1, 27.23], [1.61, 5.15, 26.26], [-1.85, 5.52, 26.11], [-0.18, 4.31, 26.04], [-3.46, 6.66, 26.37]], "relaxed_positions_A": [[-3.56, 7.2, 7.14], [-1.78, 6.06, 6.8], [-1.78, 8.49, 6.87], [-1.78, 4.68, 8.41], [-3.56, 5.85, 8.66], [-3.57, 8.47, 8.7], [-3.56, 7.67, 10.64], [-1.78, 6.72, 10.63], [-5.35, 4.14, 10.47], [-1.78, 5.15, 12.31], [-3.56, 6.19, 12.31], [-3.56, 8.77, 12.31], [-3.56, 7.73, 14.09], [-1.78, 6.69, 14.09], [-5.35, 4.11, 14.09], [-1.78, 5.15, 15.87], [-3.56, 6.19, 15.87], [-3.56, 8.77, 15.87], [-3.56, 7.73, 17.65], [-1.78, 6.69, 17.65], [-5.35, 4.11, 17.65], [-1.78, 5.15, 19.44], [-3.56, 6.19, 19.44], [-3.56, 8.77, 19.44], [-3.52, 7.72, 21.2], [-1.74, 6.7, 21.23], [-5.31, 4.13, 21.15], [-1.58, 5.31, 23.01], [-3.47, 6.25, 22.97], [-3.42, 8.89, 22.9], [-3.53, 7.64, 24.62], [-1.44, 6.79, 24.59], [-2.08, 9.1, 25.5], [-0.0, 2.05, 7.14], [-5.35, 6.06, 6.8], [1.78, 3.34, 6.87], [-5.35, 4.68, 8.41], [0.0, 0.69, 8.66], [-0.0, 3.31, 8.7], [0.0, 2.52, 10.64], [-5.35, 6.72, 10.63], [1.78, 4.14, 10.47], [-5.35, 5.15, 12.31], [0.0, 1.04, 12.31], [0.0, 3.61, 12.31], [0.0, 2.58, 14.09], [-5.35, 6.69, 14.09], [1.78, 4.11, 14.09], [-5.35, 5.15, 15.87], [0.0, 1.04, 15.87], [0.0, 3.61, 15.87], [0.0, 2.58, 17.65], [-5.35, 6.69, 17.65], [1.78, 4.11, 17.65], [-5.35, 5.15, 19.44], [0.0, 1.04, 19.44], [0.0, 3.61, 19.44], [-0.07, 2.59, 21.23], [-5.41, 6.67, 21.39], [1.78, 4.05, 21.21], [-5.36, 5.2, 23.0], [-0.25, 1.15, 23.24], [-0.05, 3.67, 23.12], [0.15, 2.54, 24.85], [-5.34, 6.6, 24.56], [2.0, 3.95, 24.75], [-0.0, 7.2, 7.14], [1.78, 6.06, 6.8], [-1.78, 3.34, 6.87], [1.78, 4.68, 8.41], [0.0, 5.85, 8.66], [-3.57, 3.31, 8.7], [0.0, 7.67, 10.64], [-1.78, 1.57, 10.63], [-1.78, 4.14, 10.47], [1.78, 5.15, 12.31], [0.0, 6.19, 12.31], [-3.56, 3.61, 12.31], [-3.56, 2.58, 14.09], [-1.78, 1.54, 14.09], [-1.78, 4.11, 14.09], [1.78, 5.15, 15.87], [0.0, 6.19, 15.87], [-3.56, 3.61, 15.87], [-3.56, 2.58, 17.65], [-1.78, 1.54, 17.65], [-1.78, 4.11, 17.65], [1.78, 5.15, 19.44], [0.0, 6.19, 19.44], [-3.56, 3.61, 19.44], [-3.57, 2.67, 21.36], [-1.75, 1.57, 21.08], [-1.85, 4.12, 21.32], [1.81, 5.0, 22.97], [0.23, 6.21, 22.84], [-4.1, 3.58, 23.19], [-3.79, 3.11, 25.45], [-1.75, 1.85, 25.73], [-2.35, 4.29, 24.64], [-5.97, 5.76, 48.62], [-3.63, 3.16, 49.03], [-1.91, 2.36, 49.13], [-5.44, 4.14, 49.17], [-2.72, 4.35, 47.78], [-1.03, 7.14, 47.82], [-2.71, 8.24, 47.67], [-1.07, 3.19, 47.67], [0.64, 2.0, 47.58], [2.77, 4.31, 47.53], [-0.07, 6.34, 46.29], [-3.64, 5.1, 46.23], [1.72, 3.16, 46.23], [-0.1, 0.56, 46.2], [-5.64, 4.37, 46.26], [-1.66, 1.91, 46.22], [-3.7, 7.13, 46.21], [0.0, 4.32, 46.2], [2.69, 4.34, 44.88], [0.7, 1.95, 44.86], [-0.96, 3.17, 44.78], [-2.76, 8.28, 44.77], [-1.07, 7.08, 44.67], [-2.65, 4.37, 44.66], [-5.4, 6.34, 43.32], [1.68, 5.11, 43.32], [-3.65, 3.15, 43.32], [-1.86, 5.73, 43.32], [-0.24, 4.42, 43.32], [-3.48, 7.03, 43.32], [-1.9, 2.03, 43.32], [-5.39, 4.27, 43.32], [-2.65, 4.37, 41.98], [-1.07, 7.09, 41.97], [-2.75, 8.3, 41.87], [-0.97, 3.15, 41.87], [0.71, 1.94, 41.76], [2.69, 4.37, 41.76], [-0.05, 6.34, 40.41], [-3.67, 5.11, 40.41], [1.7, 3.15, 40.41], [-0.08, 0.58, 40.41], [-5.59, 4.42, 40.41], [-1.7, 1.88, 40.41], [-3.68, 7.18, 40.41], [-0.04, 4.27, 40.41], [2.69, 4.37, 39.07], [0.71, 1.94, 39.07], [-0.97, 3.15, 38.96], [-2.75, 8.3, 38.96], [-1.07, 7.09, 38.85], [-2.65, 4.37, 38.85], [-5.4, 6.34, 37.5], [1.68, 5.11, 37.5], [-3.65, 3.15, 37.5], [-1.86, 5.73, 37.5], [-0.24, 4.42, 37.5], [-3.48, 7.03, 37.5], [-1.9, 2.03, 37.51], [-5.39, 4.27, 37.5], [-2.65, 4.37, 36.16], [-1.07, 7.09, 36.16], [-2.75, 8.3, 36.05], [-0.97, 3.15, 36.05], [0.71, 1.94, 35.94], [2.69, 4.37, 35.94], [-0.05, 6.34, 34.6], [-3.67, 5.11, 34.6], [1.7, 3.15, 34.6], [-0.08, 0.58, 34.6], [-5.59, 4.42, 34.6], [-1.7, 1.88, 34.6], [-3.68, 7.18, 34.6], [-0.04, 4.27, 34.59], [2.69, 4.37, 33.25], [0.71, 1.94, 33.25], [-0.97, 3.15, 33.14], [-2.75, 8.3, 33.14], [-1.07, 7.09, 33.03], [-2.65, 4.37, 33.03], [-5.4, 6.34, 31.69], [1.68, 5.11, 31.69], [-3.65, 3.15, 31.69], [-1.86, 5.73, 31.69], [-0.24, 4.42, 31.69], [-3.48, 7.03, 31.69], [-1.9, 2.03, 31.69], [-5.39, 4.27, 31.69], [-2.65, 4.37, 30.34], [-1.07, 7.08, 30.36], [-2.74, 8.31, 30.25], [-0.99, 3.13, 30.24], [0.68, 1.92, 30.13], [2.71, 4.35, 30.14], [-0.08, 6.31, 28.83], [-3.69, 5.11, 28.73], [1.69, 3.11, 28.8], [-0.07, 0.55, 28.79], [-5.58, 4.43, 28.77], [-1.73, 1.79, 28.82], [-3.66, 7.19, 28.85], [-0.08, 4.22, 28.76], [2.75, 4.28, 27.52], [0.65, 1.97, 27.42], [-1.03, 3.04, 27.35], [-2.72, 8.21, 27.35], [-0.99, 7.06, 27.23], [-2.83, 4.11, 27.24], [1.59, 5.16, 26.27], [-1.84, 5.53, 26.09], [-0.19, 4.32, 26.02], [-3.47, 6.65, 26.36]], "largest_force_eV_per_A": 0.032}, "notes_on_the_results": {"warnings": ["Alone, the slab of ZnRh₂O₄ has states deep in its gap, as a face that isn't fully reconstructed does. Its bare levels, the dipole and the work may therefore be far from a real surface's, and so may the line-up where the crystals hardly bond."]}, "run_times": ["structure search with the learned potential PET-MAD and D3 (211 atoms): 842 s on 16 vCPUs (AMD EPYC).", "r²SCAN+rVV10 potentials and edges of a bulk crystal in our DFT code, 2 runs (6 to 14 atoms): 4 to 10 s each on 16 vCPUs (AMD EPYC).", "HSE06 band edges of a bulk crystal in our DFT code, 2 runs (6 to 14 atoms): 7 to 31 s each on 16 vCPUs (AMD EPYC, Intel Xeon).", "r²SCAN+rVV10 relaxation of a slab in our DFT code, 8 runs (99 to 211 atoms): 105 to 3,328 s each on 16 vCPUs (AMD EPYC, Intel Xeon).", "r²SCAN+rVV10 single point of a slab in our DFT code, 3 runs (211 atoms): 355 to 462 s each on 60 vCPUs (Intel Xeon).", "r²SCAN+rVV10 single point of a slab in our DFT code, 4 runs (99 to 112 atoms): 96 to 206 s each on 16 vCPUs (AMD EPYC, Intel Xeon)."]}